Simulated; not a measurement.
{"formula": "K2RaIrO4", "space_group": "I-4m2", "property": "magnetic ordering temperature, exchange couplings and magnons", "method": {"name": "r²SCAN fit to collinear orders' energies, with a classical Monte Carlo", "program": "The DFT code and UppASD 6.0.2", "known_error": "On insulators in our tests, it came within a quarter of the measured ordering temperature for 8 of 17, and was mostly too high."}, "notes": ["The couplings are from the energies of collinear orders, with the relaxed crystal held. 14 runs were made, in cells of up to 32 atoms. The k-meshes have 32 to 72 points.", "The Curie–Weiss temperature is much rougher than an ordering temperature, and can have the wrong sign where couplings compete.", "A coupling's neighbours are the number of such pairs that an atom of its first site has, on average.", "With the same couplings, quantum spins S would have mean-field and Curie–Weiss temperatures (S + 1)/S times as large as these classical ones.", "The values leave out spin–orbit coupling.", "The remaining notes are on the crystal's structure and ground state.", "Nearly all the compounds of Ra from which the hull is built are copies of like elements' compounds, so a missing competing phase is likelier than usual.", "With spin–orbit coupling a gap in r²SCAN is usually too narrow, so it needn't be nearer the real one than the gap without.", "The magnetic orders were compared without spin–orbit coupling, which is strong on Ir, and can change which is lowest.", "r²SCAN can choose the wrong magnetic order, or give one to a crystal that really has none."], "caution": "Some of these results are doubtful; see the notes after them.", "structure": {"cell": {"a": 6.361, "c": 7.219}, "sites": [["K", "2a", 0, 0, 0], ["K", "2c", 0, 0.5, 0.25], ["Ra", "2b", 0, 0, 0.5], ["Ir", "2d", 0, 0.5, 0.75], ["O", "8h", 0.288, 0.788, 0.25]], "relaxed_in": "r²SCAN", "starting_structure": "a guess, made by putting other elements into another crystal's structure, with its cell estimated from like compounds, by learned potentials and a fit to DFT's volumes"}, "values": {"neel_temperature_K": 6.6, "mean_field_temperature_K": 15, "curie_weiss_temperature_K": -45, "model_keeps_the_order": true, "magnon_bandwidth_meV": 5.0, "fastest_magnon_speed_km_per_s": 2.7, "mean_spins_with_what_they_induce_μB": {"Ir": 3.0}, "chief_couplings": [{"pair": "Ir–Ir", "distance_Å": 5.77, "neighbours": 8, "spins": "opposed", "J_meV": -0.97}, {"pair": "Ir–Ir", "distance_Å": 6.36, "neighbours": 4, "spins": "parallel", "J_meV": -0.83}, {"pair": "Ir–Ir", "distance_Å": 7.22, "neighbours": 2, "spins": "parallel", "J_meV": -0.07}, {"pair": "Ir–Ir", "distance_Å": 9.0, "neighbours": 4, "spins": "parallel", "J_meV": -0.09}]}, "ground_state": {"method": "r²SCAN", "program": "dft", "energy_above_hull_meV_per_atom": 0, "magnetic_order": "antiferromagnetic"}, "notes_on_the_results": {"notes": ["They are fitted to E = −Σ J e·e over pairs of unit vectors, so a positive J favours parallel spins. There are 4 couplings, out to 9.0 Å, which take in those of longer bonds. The fit misses the energies by 0.04 meV per spin, where those energies span 7.8 meV per spin.", "All of one atom's couplings add up to: Ir +3.98 meV. In such a sum each counts as positive where it favours this order. In the model, parallel spins lie 7.8 meV per spin above this order, with the structure held.", "Cooled in UppASD, the model ends in a spiral or canted state, 0.01 meV per spin below this order. That gain is only 0.3% of the cooled state's energy. In that state the Ir–Ir pairs at 5.77 Å that are opposed in this order have a mean cosine of −0.90, and the Ir–Ir pairs at 6.36 Å that are parallel in this order have a mean cosine of +0.81. That is so near to this order that it counts as the same.", "Couplings that oppose this order cancel 49% of those that favour it. The Monte Carlo's figure is sensitive to errors in that share.", "The magnons are from linear spin-wave theory without anisotropy. The long waves' speed in the slowest direction couldn't be settled.", "The remaining notes are on the crystal's structure and ground state.", "Without a U, the gap in r²SCAN of a compound with moments on an open d shell can be several times too narrow."]}, "run_times": {"this_property": ["r²SCAN single point, 4 runs (16 atoms, spin-polarised): from 76 s (64 k-points) to 3.1 min (72 k-points) on 4 vCPUs (Intel Xeon), summing to 9.3 min.", "r²SCAN single point, 10 runs (spin-polarised): from 25 s (16 atoms, 64 k-points) to 98 s (32 atoms, 32 k-points) on 16 vCPUs (Intel Xeon), summing to 9.6 min.", "UppASD, classical Heisenberg Monte Carlo temperature scan with the model's ground state and spin waves (2 spins and 18 couplings per cell, supercells of some thousands of spins): 38 s on 16 vCPUs (AMD EPYC).", "Together these used 3.4 vCPU-hours."]}}